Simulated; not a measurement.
{"reaction": "WH2Cl4 + BH3 → WH3Cl3 + BH2Cl", "what": "Exchange of ligands in the gas: Cl on W changes places with H on the B of BH3.", "about": "One reaction of two uncharged molecules in the gas. The first is a precursor for atomic layer or chemical vapour deposition, a fragment of one or the product of its earlier exchanges, and the other a co-reactant, etchant, by-product or radical that it may meet. Such reactions run where doses overlap, and are only analogues of those on a surface. The reaction was listed by rule, so the same pair may react faster in another way, and its molecules may never have been made. Each is taken as a monomer, though some, such as BH3 and many of Al's, dimerise. Formulas show which atoms are joined, and no multiple bonds.", "method": {"program": "PySCF 2.15.1, in Gaussian basis sets with density fitting. Elements beyond Kr have scalar-relativistic core potentials, and lighter ones no relativity.", "search": "The learned potential OrbMol-v2 searched each molecule's shapes, conformers and spins. It sought the path from random guesses with the bonds half made, and by drawing the free molecules together, and followed each saddle down on both sides. Isomers of one complex are taken to interconvert freely.", "structures": "The lowest few forms of each molecule and the lowest path's saddles were relaxed in ωB97X-D3(BJ), in def2-TZVP with def2-SVP on C and H. So were that path's intermediates, and the reactants' complex and the deepest one where the potential binds them by over 34 kJ/mol, in one whole spin. That functional also gave the harmonic vibrations (by finite differences), the dipoles, the Mayer bond orders and the Hirshfeld charges, whose free atoms are spherical, spin-restricted Hartree–Fock ones.", "energies": "Single points on those structures in def2-TZVPD, with no counterpoise correction. ωB97M-V is the main method, and each molecule has the spin that is lowest in it. Open shells are unrestricted, and so is a singlet saddle, pair's complex or molecule with a partly filled d shell, where ωB97X-D3(BJ) finds that lower. Those states were tested for stability only in that functional, from which the others start. The d⁰ molecules of Cr, Ru and Os were tested too, unless a doubt says otherwise, but are taken as open shells only where all four functionals prefer that by 8 kJ/mol or more, since exact exchange favours it. Other singlet molecules are restricted and untested. r²SCAN has no exact exchange, and usually puts barriers too low. Spin–orbit coupling is left out, but for the levels of free O, OH and halogen atoms, which are from separate first-order PBE0 runs in our DFT code.", "CCSD(T)": "On restricted Hartree–Fock orbitals with a frozen core, in def2-TZVPP, plus MP2's change on going to def2-QZVPP. It isn't extrapolated to a complete basis. Transition metals' outer s and p shells, and the d shells of Ga to Br and In to I, are correlated in these valence bases with no counterpoise correction, which overbinds their saddles and complexes (by up to 26 kJ/mol, or 39%, in a few tests in MP2).", "thermal_terms": "Ideal gases at 1 bar, of rigid rotors with unscaled harmonic vibrations, each in one conformer. The entropy of modes under about 100 cm⁻¹ is damped by Grimme's formula. All the methods share these terms.", "rates": "Transition-state theory from the free reactants over each saddle, with Eckart's tunnelling. That is in series with their meeting, as hard spheres 5 Å across, and with the products' parting, by detailed balance with such a meeting (or for a single product, with its falling apart at kT/h). They're forward rates, in the limit of high pressure, with any complex in a steady state. An error of 10 kJ/mol changes one eightfold at 300 °C. The shared entropies' error can be tenfold too, and isn't in the spread."}, "known_errors": ["Against measurements on small molecules, ωB97M-V missed three of our five marks. Its reaction enthalpies are off by 7 kJ/mol on average (8%) in 27 cases with no transition metal, which passed, and by 20 (24%) in 14 with one, which missed. Its 16 rates of abstraction are off threefold on average, which passed. Its 12 other rates are off twentyfold, and their changes between like cases by 106%, which missed. The worst are its only two of transition metals: Ti(NMe2)4 with NH3 is ten million times too slow, for no known reason, and Fe(CO)4 with H2, which changes spin, 20,000 times too fast. Its 20 activation energies are off by 7 kJ/mol (42%), which missed. In that order CCSD(T), which lacks that Ti case, is off by 6%, 16%, elevenfold, eightfold and 21%. Four more cases have no calculated rate. Nearly all the rates are of silanes and germanes, and none is of Mo, W, Ru, Rh or Ir, nor of an exchange between centres, a silylation, an addition to an oxo or a transfer of O.", "In 47 random cases with a rate, most of them small, a separate search from other random starts gave one over ten times higher in 1 (2%), by 300,000 times, and over ten times lower in 2.", "DFT refines only the potential's lowest saddle for a stage, unless that fails. "], "molecules": {"WH2Cl4": {"spin": "singlet", "reacting_bonds": ["W–Cl 2.29 Å, order 1.09"], "charges_e": ["W +0.48"], "dipole_D": 0.08, "symmetry_number": 2}, "BH3": {"spin": "singlet", "reacting_bonds": ["B–H 1.20 Å, order 0.98"], "charges_e": ["B +0.18"], "dipole_D": 0.0, "symmetry_number": 6}, "WH3Cl3": {"search": "This form is from a further search, which made its ligands change places. It's 38 kJ/mol under the first search's in ωB97M-V, from which the path was sought.", "spin": "singlet", "reacting_bonds": ["W–H 1.66 Å, order 0.89"], "charges_e": ["W +0.44"], "dipole_D": 0.54, "symmetry_number": 3}, "BH2Cl": {"spin": "singlet", "reacting_bonds": ["B–Cl 1.74 Å, order 1.32"], "charges_e": ["B +0.17"], "dipole_D": 0.64, "symmetry_number": 2}}, "reaction_enthalpy_at_298_K_kJ_mol": {"ωB97M-V": -67.1, "PW6B95-D3(BJ)": -54.8, "PBE0-D3(BJ)": -62.3, "r²SCAN-D4": -49.0, "CCSD(T)": -58.2, "range": "18.1 kJ/mol, 31% of their mean size", "signs": "agree"}, "of_which_zero_point_kJ_mol": 5.6, "reaction_entropy_at_298_K_J_mol_K": 11.5, "ωB97M-V_reaction_free_energy_at_1_bar_kJ_mol": {"100 °C": -71.5, "200 °C": -72.6, "300 °C": -73.7, "400 °C": -74.7}, "paths": [{"whole_spin": "singlet", "tries": 64, "path": "The lowest found. A lower one may exist.", "stages": [{"no_barrier": "On the potential the free reactants can fall together into an intermediate with both the old and the new bonds with no barrier. ωB97X-D3(BJ) single points at 23 places on that approach, from +2 to -92 kJ/mol over those molecules in their lowest spins, show none over 4 kJ/mol, though one between two of them wouldn't show, and that functional and basis tend to bind more than ωB97M-V does."}, {"no_barrier": "On the potential the free products can fall together into an intermediate with both the old and the new bonds with no barrier. ωB97X-D3(BJ) single points at 21 places on that approach, from +42 to -71 kJ/mol over those molecules in their lowest spins, show none over 4 kJ/mol, though one between two of them wouldn't show, and that functional and basis tend to bind more than ωB97M-V does."}], "lowest_complexes_found": [{"what": "an intermediate with both the old and the new bonds", "enthalpy_over_the_free_reactants_at_298_K_kJ_mol": {"ωB97M-V": -121.2, "PW6B95-D3(BJ)": -122.8, "PBE0-D3(BJ)": -130.9, "r²SCAN-D4": -123.1, "range": "9.7 kJ/mol, 8% of their mean size", "signs": "agree"}, "entropy_at_298_K_J_mol_K": -154.3, "parting": ["W–Cl 2.49 Å, order 0.47", "B–H 1.35 Å, order 0.45"], "forming": ["W–H 1.84 Å, order 0.46", "B–Cl 1.91 Å, order 0.82"], "other_bonds_between_the_two": ["W–B 2.60 Å, order 0.23"], "charge_on_the_first_reactants_atoms_e": 0.16}, {"what": "the reactants' complex", "enthalpy_over_the_free_reactants_at_298_K_kJ_mol": {"ωB97M-V": -79.3, "PW6B95-D3(BJ)": -94.4, "PBE0-D3(BJ)": -100.3, "r²SCAN-D4": -100.3, "range": "21.0 kJ/mol, 22% of their mean size", "signs": "agree"}, "entropy_at_298_K_J_mol_K": -154.5, "parting": ["W–Cl 2.24 Å, order 1.28", "B–H 1.30 Å, order 0.52"], "forming": ["W–H 1.90 Å, order 0.39", "B–Cl 3.02 Å, order 0.00"], "other_bonds_between_the_two": ["W–B 2.39 Å, order 0.50", "H–B 1.39 Å, order 0.36"], "charge_on_the_first_reactants_atoms_e": 0.14}]}], "rates": {"no_saddle": "The methods enter only by the reaction's free energy, so their agreement says nothing of the rate's error.", "°C": [100, 200, 300, 400], "log10_rate_constant_cm3_per_molecule_and_s": {"hard spheres": [-9.2, -9.2, -9.1, -9.1]}, "ωB97M-V_log10_chance_per_collision": [0.0, 0.0, 0.0, 0.0], "ωB97M-V_limited_at_300_°C_by": "the reactants' meeting, so this is only a ceiling, and the need to line up can make the real rate far lower"}, "run_times": ["search over shapes, conformers and spins, with the learned potential OrbMol-v2, 4 runs (4 to 7 atoms): 12 to 27 s each on 4 vCPUs (AMD EPYC).", "ωB97X-D3(BJ) relaxations and vibrations, and single points in four functionals, in PySCF, 5 runs (7 atoms): 278 to 476 s each on 8 vCPUs (AMD EPYC, Intel Xeon).", "search for forms with the ligands in other places, with the learned potential OrbMol-v2, 3 runs (7 atoms): 19 to 40 s each on 4 vCPUs (AMD EPYC, Intel Xeon).", "ωB97X-D3(BJ) relaxations and vibrations, and single points in four functionals, in PySCF, 2 runs (4 atoms): 14 to 18 s each on 4 vCPUs (AMD EPYC).", "search for a reaction's path, with the learned potential OrbMol-v2 (11 atoms): 232 s on 16 vCPUs (Intel Xeon).", "ωB97X-D3(BJ) single points along a path, in PySCF, 2 runs (11 atoms): 292 to 355 s each on 8 vCPUs (Intel Xeon).", "ωB97X-D3(BJ) relaxation of a complex, its vibrations, and single points in four functionals, in PySCF, 2 runs (11 atoms): 728 to 1,316 s each on 8 vCPUs (AMD EPYC, Intel Xeon).", "CCSD(T) in a triple-zeta basis, and MP2 in that and a quadruple-zeta one, in PySCF, 2 runs (7 atoms): 504 to 568 s each on 8 vCPUs (AMD EPYC).", "CCSD(T) in a triple-zeta basis, and MP2 in that and a quadruple-zeta one, in PySCF, 2 runs (4 atoms): 5 to 42 s each on 4 vCPUs (AMD EPYC)."]}